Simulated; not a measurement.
{"property": "nucleation of a metal on a surface: a small cluster, flat against heaped", "metal": "W", "atoms": 6, "substrate": "β-Si₃N₄(10-10) with 4.5 NH₂ and 4.5 NH per nm²", "series": ["W clusters on β-Si₃N₄(10-10) with 4.5 NH₂ and 4.5 NH per nm², by the number of atoms", "Clusters of 6 atoms on β-Si₃N₄(10-10) with 4.5 NH₂ and 4.5 NH per nm², by the metal", "Clusters of 6 W atoms, by the substrate"], "slab": "The slab was cut from the bulk crystal, with six planes of Si. Its lowest layers are held at the bulk's places, and their cut bonds are capped with H. Its top was annealed with the learned potential PET-MAD-S 1.6, and r²SCAN+rVV10 then chose among several forms. Its cell has 120 atoms.", "method": "Plane-wave PAW DFT, with a dipole correction, a 2×2 k-mesh and 0.03 eV of Gaussian smearing, from which the energies are extrapolated to none. r²SCAN+rVV10 (cutoff 510 eV) chose the structures. PBEsol (510 eV) and rev-vdW-DF2 (510 eV) relaxed those again wherever they give a value, with no wider search. All are on r²SCAN+rVV10's lattice. HSE06+D3(BJ) (510 eV) gives single points on r²SCAN+rVV10's structures. In the DFT code each final energy had a search for lower electronic states with collinear spins, which doesn't try every magnetic order. There is no spin–orbit, zero-point or thermal term, and no vibrations were calculated. The free atom is in each method's lowest state, which needn't be the real atom's.", "search": "The learned potentials PET-MAD-S v1.6.0 and PET-OMat-S v1.0.0 (with D3) and a third one relaxed 566 random, grown and altered starts, and any that split or came within 4.3 Å of its periodic image was dropped. r²SCAN+rVV10 at 450 eV on a 1×1 k-mesh shifted off Γ began to relax 15 of their low structures, and went on with 4, of which 3 had the full settings. A potential also chose some of the relaxations' steps, but every structure here ends on DFT's own forces (at most 0.06 eV/Å, or 0.08 in the other relaxed methods).", "definitions": "A cluster is heaped if an atom sits on top of others, or stands over 1.2 Å above one and clearly further from the slab, so an upright one counts. Any other is called flat, and can be tilted, puckered or even three-dimensional. Either may be a saddle. One under which a bond of the slab has parted counts apart, as reacted. Reactions, alloying and defects weren't searched for. But for their difference, the energies are of the lower of flat and heaped, and a positive binding is a gain.", "known_errors": "This method missed our own marks against measurements. In r²SCAN+rVV10, dimers' binding on metals had a median error of 47% (0.09 eV; always guessing the measured median gives 34%), too strong in 6 of 14, with the right sign in 10 of 11 changes over 0.1 eV. Lone atoms' binding, nearly all on metals, had a median error of 26% (0.53 eV; always guessing the measured median gives 15%), too strong in 21 of 26, with the right sign in 48 of 62 changes over 0.1 eV. Whether the flat cluster of six is the lower gave the observed wetting in 50 of 59 pairs, and wrongly said 'wets' in 9 and 'does not wet' in 0, while guessing that metals alone are wetted gets 50. No nitride, silica or passivated face was among these. A search of twice the effort from another seed, on 25 random pairs of this sort, ended over 0.1 eV lower for 8 of 129 structures and as much higher for 1 (by at most 1.2 eV, or 11% of that one's binding against free atoms). It found 6 forms that the first hadn't, and missed 3. With a denser mesh (and a metal one layer thicker) or a wider sheet, the binding per atom of 12 clusters of four against free atoms moved by at most 0.09 eV (2%). Heaped less flat moved by at most 0.11 eV (10% of its mean size), but for one case whose new search missed the lowest heap, by 2.0 eV.", "doubts": ["Some of these results are doubtful; see the notes after them."], "energies_eV": {"binding per atom, against lone adatoms": {"r²SCAN+rVV10": 4.02, "PBEsol": 4.93, "rev-vdW-DF2": 4.53, "HSE06+D3(BJ)": 3.76}, "binding of the last atom, against a lone adatom": {"r²SCAN+rVV10": 5.12, "PBEsol": 6.25, "rev-vdW-DF2": 5.71}, "energy per atom over the bulk metal": {"r²SCAN+rVV10": 3.28, "PBEsol": 3.13, "rev-vdW-DF2": 2.99}, "binding per atom, against free atoms": {"r²SCAN+rVV10": 5.08, "PBEsol": 6.01, "rev-vdW-DF2": 5.74, "HSE06+D3(BJ)": 4.97}, "binding against two clusters, of 4 and 2 atoms": {"r²SCAN+rVV10": 6.91, "PBEsol": 7.16, "rev-vdW-DF2": 6.73, "HSE06+D3(BJ)": 6.47}, "binding against two clusters, of 3 and 3 atoms": {"r²SCAN+rVV10": 7.39, "PBEsol": 7.6, "rev-vdW-DF2": 7.05}}, "agreement_on_the_sign": {"binding per atom, against lone adatoms": "all 4 methods agree"}, "forms_not_found": {"flat": "Of the flat structures that r²SCAN+rVV10 followed, 2 became heaped."}, "reacted_over_the_lowest_intact_in_r²SCAN+rVV10_eV": -0.25, "structures_in_r²SCAN+rVV10": {"surface_cell_ang": [[11.56, 0.0], [-1.57, 11.45]], "heaped": {"shape": "three-dimensional", "raised_atoms": 3, "distances_between_neighbours_ang": [2.34, 2.34, 2.35, 2.4, 2.44, 2.45, 2.56, 2.57, 2.58, 2.73, 2.75, 2.79], "each_atom's_nearest_in_the_slab_ang": ["N 2.32", "H 2.28, N 2.31, N 2.33, H 2.35", "H 3.14, H 3.22, H 3.29", "N 2.26", "H 3.19, H 3.23, H 3.26", "H 4.56"], "heights_over_the_clean_slab's_highest_atom_but_H_ang": [1.12, -0.44, 1.68, 1.23, 1.67, 3.21], "largest_move_of_a_slab_atom_but_H_ang": 0.32, "bader_charge_e": 0.2, "atoms'_Hirshfeld_moments_muB": [0.0, 0.0, 0.0, 0.0, 0.0, 0.0], "moment_of_the_cell_muB": 0.0, "highest_filled_and_lowest_empty_level_on_the_mesh_from_the_vacuum_eV": [-3.18, -2.45], "binding_within_the_cluster_lifted_off_and_frozen_eV": 24.91, "binding_of_that_frozen_cluster_to_the_slab_eV": 5.55, "distance_to_its_periodic_image_ang": 9.1, "atoms_from_its_middle_ang": ["W 1.12 1.30 -0.29", "W -0.01 -0.02 -1.85", "W -1.37 1.08 0.27", "W -1.15 -1.31 -0.18", "W 1.25 -1.22 0.25", "W 0.15 0.16 1.80"], "nearest_slab_atoms_ang": ["N -2.43 -2.79 -1.31", "H -1.62 1.25 -2.85", "N 1.03 -0.97 -3.68", "N 2.49 2.86 -1.32", "N -1.11 0.90 -3.69", "H 1.51 -1.47 -2.91", "H -2.12 -3.72 -1.03", "H -3.41 -2.61 -1.03", "H 2.16 3.76 -0.96", "H 3.42 2.67 -0.96", "H 3.72 0.41 -1.03", "H -0.11 3.75 -1.03", "H -0.05 -4.00 -0.86", "H -3.97 -0.59 -0.86", "N 1.57 1.82 -3.89", "Si 2.12 0.24 -4.33", "Si -0.08 2.15 -4.33"]}, "reacted": {"shape": "three-dimensional", "distances_between_neighbours_ang": [2.34, 2.4, 2.41, 2.41, 2.43, 2.46, 2.49, 2.54, 2.54, 2.77, 2.94, 2.95], "each_atom's_nearest_in_the_slab_ang": ["H 1.79, N 2.34", "H 3.09", "H 3.15, H 3.47, H 3.55", "N 2.27, N 2.38", "H 3.73", "H 1.86, N 2.16"], "heights_over_the_clean_slab's_highest_atom_but_H_ang": [1.09, 1.87, 1.98, 0.76, 3.07, -0.37], "slab_bonds_parted": {"H–N": 1}, "largest_move_of_a_slab_atom_but_H_ang": 0.44, "bader_charge_e": 1.05, "atoms'_Hirshfeld_moments_muB": [0.0, -0.2, 0.0, 0.1, 0.1, 0.1], "moment_of_the_cell_muB": 0.0, "highest_filled_and_lowest_empty_level_on_the_mesh_from_the_vacuum_eV": [-3.34, -2.77], "distance_to_its_periodic_image_ang": 8.6, "atoms_from_its_middle_ang": ["W -1.63 -1.40 -0.31", "W -1.08 0.95 0.47", "W 0.63 -1.22 0.58", "W 1.64 0.70 -0.64", "W 1.00 0.89 1.67", "W -0.56 0.08 -1.77"], "nearest_slab_atoms_ang": ["H -1.13 -1.67 -2.00", "N -1.50 0.69 -3.61", "N 2.13 2.78 -1.39", "N -2.96 -3.04 -1.31", "N 3.89 0.70 -1.40", "N 0.63 -1.18 -3.67", "H 1.09 -1.68 -2.91", "H 1.35 3.38 -1.08", "H -2.51 -3.94 -1.05", "H 4.24 -0.21 -1.09", "H 4.38 1.37 -0.82", "H 2.99 3.18 -1.03", "H -3.93 -3.06 -1.00", "N 1.13 1.63 -3.85", "H -0.70 3.60 -1.07", "H -0.40 -4.19 -0.89", "Si -0.56 1.91 -4.29", "H -4.74 -0.81 -0.72", "Si 2.16 2.83 -3.17", "Si 1.67 0.04 -4.32", "Si -2.84 -2.90 -3.09"]}}, "states_in_HSE06+D3(BJ)": {"heaped": {"moment_of_the_cell_muB": 0.0, "highest_filled_and_lowest_empty_level_on_the_mesh_from_the_vacuum_eV": [-3.31, -2.17]}, "clean slab": {"band_edges_from_the_vacuum_on_a_2x2_mesh_through_Gamma_eV": [-5.44, -0.76]}}, "lone_adatom": {"binding_against_the_free_atom_eV": {"r²SCAN+rVV10": 1.06, "PBEsol": 1.08, "rev-vdW-DF2": 1.22, "HSE06+D3(BJ)": 1.21}, "in_r²SCAN+rVV10": {"each_atom's_nearest_in_the_slab_ang": ["N 2.36, N 2.37, H 2.66, H 2.67"], "heights_over_the_clean_slab's_highest_atom_but_H_ang": [-0.38], "largest_move_of_a_slab_atom_but_H_ang": 0.37, "bader_charge_e": 0.02, "atoms'_Hirshfeld_moments_muB": [5.1], "moment_of_the_cell_muB": 6.0, "highest_filled_and_lowest_empty_level_on_the_mesh_from_the_vacuum_eV": [-2.84, -1.8]}}, "free_atom's_unpaired_electrons": {"r²SCAN+rVV10": 6.0, "PBEsol": 6.0, "rev-vdW-DF2": 6.0, "HSE06+D3(BJ)": 6.0}, "bulk_metal_cohesive_energy_eV": {"r²SCAN+rVV10": 8.35, "PBEsol": 9.14, "rev-vdW-DF2": 8.73}, "clean_slab_in_r²SCAN+rVV10": {"band_edges_from_the_vacuum_on_a_2x2_mesh_through_Gamma_eV": [-4.8, -0.71]}, "other_runs": "Those of the lone adatom, the clean slab and the other references are in this pair's record of two atoms, and each smaller cluster's in its own.", "notes_on_the_results": {"doubts": ["Under the lone adatom, a slab atom over 4.5 Å away moved by 1.4 Å, so its energy may include a change of the surface itself.", "With 1, 3, 4, 5 and 6 W a reacted structure lies lower in r²SCAN+rVV10, so the intact ones that the energies use are only metastable."]}, "run_times": ["relaxations with a learned potential, and not DFT, 4 runs (126 atoms): 2 to 41 s each on one shared H100.", "search for a cluster's structures on the learned potential PET-MAD-S v1.6.0 (126 atoms): 1,233 s on 8 vCPUs (Intel Xeon).", "search for a cluster's structures on the learned potential PET-OMat-S v1.0.0 (126 atoms): 1,338 s on 8 vCPUs (Intel Xeon).", "r²SCAN+rVV10 points of a first look at a cluster (first steps chosen on PET-OMat-S v1.0.0, corrected to them), in the DFT code, 4 runs (126 atoms): 309 to 927 s each on 8 vCPUs (AMD EPYC, AMD EPYC 9755, Intel Xeon).", "r²SCAN+rVV10 points of a first look at a cluster, in the DFT code, 8 runs (126 atoms): 320 to 910 s each on 8 vCPUs (AMD EPYC, AMD EPYC 9755, Intel Xeon).", "r²SCAN+rVV10 points of a first look at a cluster (first steps chosen on PET-MAD-S v1.6.0, corrected to them), in the DFT code, 3 runs (126 atoms): 387 to 487 s each on 8 vCPUs (AMD EPYC 9755).", "r²SCAN+rVV10 points that relax a cluster, in the DFT code, 2 runs (126 atoms): 212 to 362 s each on 8 vCPUs (AMD EPYC 9755, Intel Xeon).", "r²SCAN+rVV10 points that relax a cluster (first steps chosen on PET-OMat-S v1.0.0, corrected to them), in the DFT code (126 atoms): 1,003 s on 8 vCPUs (AMD EPYC).", "r²SCAN+rVV10 points that relax a cluster (first steps chosen on PET-MAD-S v1.6.0, corrected to them), in the DFT code (126 atoms): 461 s on 8 vCPUs (AMD EPYC).", "r²SCAN+rVV10 points that relax a cluster, with the search for lower states, in the DFT code, 2 runs (126 atoms): 1,020 to 1,578 s each on 16 vCPUs (Intel Xeon, Intel Xeon 6975P-C).", "r²SCAN+rVV10 points that relax a cluster, with the search for lower states (first steps chosen on PET-MAD-S v1.6.0, corrected to them), in the DFT code (126 atoms): 1,312 s on 16 vCPUs (AMD EPYC 9755).", "PBEsol points that relax a cluster, with the search for lower states, in the DFT code (126 atoms): 332 s on 16 vCPUs (AMD EPYC 9755).", "rev-vdW-DF2 points that relax a cluster, with the search for lower states, in the DFT code (126 atoms): 661 s on 16 vCPUs (AMD EPYC).", "HSE06+D3(BJ) single point of a cluster on its slab, with the search for lower states, in the DFT code (126 atoms): 1,236 s on 32 vCPUs (AMD EPYC).", "r²SCAN+rVV10 single points of a cluster lifted off its slab, with the search for lower states, in the DFT code (6 atoms): 221 s on 8 vCPUs (AMD EPYC 9755)."]}